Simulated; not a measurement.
{"subject": "Segregation of F to the Σ3 (112)[1-10] symmetric tilt boundary of W (bcc)", "series": ["Guests at the Σ3 (112)[1-10] symmetric tilt boundary of W (bcc), in which the guest changes", "F at the grain boundaries of W (bcc), in which the boundary changes", "F at the Σ3 (112)[1-10] symmetric tilt boundary of bcc metals, in which the host changes"], "method": "Plane-wave PAW r²SCAN, at a cutoff of 570 eV, with no spin–orbit coupling, zero-point energy or entropy. The periodic cell has 120 sites and one guest for every 0.74 nm² of the boundary, 9.0 Å from its images. Its size is fixed, and its second boundary, whose atoms are held, is 13.0 Å away. The learned potential PET-MAD proposed forms at the boundary from 42 starts. r²SCAN relaxed 6 of those forms, mostly the likeliest to be lowest. The perfect crystal, in a cell of 128 sites, was searched likewise. The starts had the guest both on sites and in holes, and an atom that it replaces goes to the perfect crystal. A guest beside a vacancy wasn't tried, and a large one may lie lower there. Relaxations ran to 0.015 eV/Å, looser than the program's default, on 6 k-points with a Gaussian smearing of 0.25 eV. Each energy is a single point on 30 k-points, at a smearing of 0.15 eV, with a search for lower electronic states, extrapolated to no smearing. In those the program solves a few k-points and interpolates to the rest, which isn't its default, and the search's trials take a coarser mesh. The other cells' meshes are about as dense. The other methods are such single points on r²SCAN's lowest structures, scaled to their own volume of W: PBEsol (510 eV, lengths × 0.9952) and RPBE (510 eV, lengths × 1.0091). Neighbours are an element's atoms up to 1.25 times as far as its nearest. A segregation energy is a form's energy less that of the guest's lowest form in the perfect crystal, so a negative one means that the boundary binds it. Whether the guest would dissolve or precipitate isn't tested.", "known_errors": "In our tests on 14 cases in metals, twice the area moved the lowest segregation energy by 0.04 eV on average (6% of the mean size, and at most 0.20 eV), and the change in the work of separation by 0.05 eV on average (5% of the mean size, and at most 0.39 eV). Harder searches on other potentials found a form over 0.05 eV lower, in the bulk or at the boundary, in none of 40 random cases, and on the faces in 1 of 40.", "lab_check": "This sort missed its lab check, of segregation energies in metals. Differences between guests' enthalpies in one metal were off by 0.43 eV, or 139% of their measured size. The median of three of our higher-energy boundaries stood for a polycrystal. Ours is the lowest site's energy at 0 K, while a measurement is made hot, and averages over many sites.", "clean_boundary": {"method": "r²SCAN", "crystal": "bcc", "sigma": 3, "disorientation_deg": 60.0, "energy_J_m2": 0.831, "excess_volume_A": 0.09, "work_of_separation_J_m2": 6.65, "roomiest_hole_radius_A": 1.97, "roomiest_hole_radius_in_the_bulk_A": 1.77, "repeat_in_coincidence_cells": 1, "found_by": "A search of 3,727 trials on interatomic potentials, ranked by the learned PET-MAD, varied the grains' slide, the boundary's number of atoms and its repeat, at the crystal's composition. r²SCAN relaxed the lowest candidates, and this is the lowest of those that ended soundly, or the simplest that ties with it."}, "in_the_perfect_crystal": [{"form": "in place of W", "r²SCAN": {"site_without_the_guest": {"neighbours": "14 W at a mean 2.92 Å", "Voronoi_volume_A3": 15.9}, "guest_off_that_site_A": 1.06, "guest_to_neighbours_A": {"W": [2.19, 2.34, 2.34, 2.34, 2.34]}, "guest_Voronoi_volume_A3": 14.9, "largest_move_of_the_host_A": 0.08, "guest_Bader_charge_e": -0.79}}, {"form": "interstitial", "r²SCAN": {"nearest_site_of_the_clean_cell_A": 1.77, "guest_to_neighbours_A": {"W": [2.01, 2.01, 2.02, 2.02]}, "guest_Voronoi_volume_A3": 10.8, "largest_move_of_the_host_A": 0.25, "guest_Bader_charge_e": -0.84, "above_the_lowest_eV": 0.59}}], "at_the_boundary": [{"form": "in place of W, 0.7 Å from the plane", "such_places_per_nm2": 16.26, "r²SCAN": {"site_without_the_guest": {"neighbours": "13 W at a mean 2.91 Å", "Voronoi_volume_A3": 16.2}, "guest_off_that_site_A": 0.88, "guest_to_neighbours_A": {"W": [2.13, 2.29, 2.36, 2.38]}, "guest_Voronoi_volume_A3": 15.4, "largest_move_of_the_host_A": 0.12, "guest_Bader_charge_e": -0.79, "segregation_energy_eV": -1.15}}, {"form": "interstitial, on the plane", "such_places_per_nm2": 16.26, "r²SCAN": {"nearest_site_of_the_clean_cell_A": 1.91, "guest_to_neighbours_A": {"W": [2.08, 2.08, 2.15, 2.18, 2.19]}, "guest_Voronoi_volume_A3": 10.8, "largest_move_of_the_host_A": 0.22, "guest_Bader_charge_e": -0.85, "segregation_energy_eV": -0.94}}, {"form": "interstitial, on the plane", "such_places_per_nm2": 16.26, "r²SCAN": {"nearest_site_of_the_clean_cell_A": 1.73, "guest_to_neighbours_A": {"W": [2.02, 2.03, 2.03, 2.09]}, "guest_Voronoi_volume_A3": 11.5, "largest_move_of_the_host_A": 0.29, "guest_Bader_charge_e": -0.84, "segregation_energy_eV": -0.77}}, {"form": "in place of W, 2.0 Å from the plane (the tightest site)", "such_places_per_nm2": 16.26, "r²SCAN": {"site_without_the_guest": {"neighbours": "14 W at a mean 2.93 Å", "Voronoi_volume_A3": 15.9}, "guest_off_that_site_A": 0.66, "guest_to_neighbours_A": {"W": [2.14, 2.3, 2.3, 2.58]}, "guest_Voronoi_volume_A3": 15.3, "largest_move_of_the_host_A": 0.45, "guest_Bader_charge_e": -0.79, "segregation_energy_eV": -0.52}}, {"form": "in place of W, on the plane (the roomiest site)", "such_places_per_nm2": 8.13, "r²SCAN": {"site_without_the_guest": {"neighbours": "14 W at a mean 2.96 Å", "Voronoi_volume_A3": 16.5}, "guest_off_that_site_A": 0.97, "guest_to_neighbours_A": {"W": [2.09, 2.09, 2.18]}, "guest_Voronoi_volume_A3": 15.6, "largest_move_of_the_host_A": 0.13, "guest_Bader_charge_e": -0.77, "segregation_energy_eV": -0.22}}, {"form": "interstitial, 0.9 Å from the plane", "such_places_per_nm2": 32.52, "r²SCAN": {"nearest_site_of_the_clean_cell_A": 1.7, "guest_to_neighbours_A": {"W": [2.01, 2.02, 2.06, 2.06]}, "guest_Voronoi_volume_A3": 11.2, "largest_move_of_the_host_A": 0.31, "guest_Bader_charge_e": -0.84, "segregation_energy_eV": -0.21}}], "lowest_form": {"segregation_energy_eV": {"r²SCAN": -1.15, "PBEsol": -1.02, "RPBE": -1.04}, "agreement": "The methods agree on the sign. In r²SCAN, PBEsol and RPBE the boundary binds the guest. They span 0.13 eV, or 11% of the largest."}, "cohesion": {"method": "The cell is parted at the weakest cut that was found for the clean boundary (others may be as weak) by 13 Å of vacuum, with a dipole correction, and relaxed. The change in the work of separation is the guest's energy on the faces less that in its lowest form at the boundary (Rice and Wang's measure), so a positive one strengthens it and a negative one embrittles it. This is ideal brittle parting, with no plasticity, and it matters only as far as the guest gathers there. r²SCAN relaxed 4 of the potential's forms on the faces.", "lab_check": "This sort passed its lab check, of the sign of a guest's effect on cohesion in metals. Most of those measurements are loose, and the size of the change is unchecked.", "with_the_guest_in_its_lowest_form_on_or_just_under_either_face": {"form": "added, 1.6 Å beyond the outermost plane of a face", "r²SCAN": {"guest_to_neighbours_A": {"W": [2.09, 2.1]}, "largest_move_of_the_host_A": 0.07, "guest_Bader_charge_e": -0.73, "change_in_work_function_eV": 0.15, "segregation_energy_eV": -7.18}, "change_in_work_of_separation_eV_per_guest": {"r²SCAN": -6.03, "PBEsol": -5.91, "RPBE": -5.85}, "at_this_coverage": {"r²SCAN": {"J_m2": -1.31, "percent_of_the_clean_work": -19.7}}, "agreement": "The methods agree on the sign. In r²SCAN, PBEsol and RPBE it lowers the work of separation of the boundary. They span 0.18 eV, or 3% of the largest."}, "with_the_guest_left_where_that_cut_finds_it": {"form": "1.6 Å beyond the outermost plane of a face, with one W site left empty on the other face", "r²SCAN": {"site_without_the_guest": {"neighbours": "8 W at a mean 2.82 Å"}, "guest_to_neighbours_A": {"W": [2.09, 2.1]}, "largest_move_of_the_host_A": 0.1, "guest_Bader_charge_e": -0.73, "change_in_work_function_eV": 0.15, "segregation_energy_eV": -5.98}, "change_in_work_of_separation_eV_per_guest": {"r²SCAN": -4.83, "PBEsol": -4.76, "RPBE": -4.77}, "at_this_coverage": {"r²SCAN": {"J_m2": -1.05, "percent_of_the_clean_work": -15.8}}, "agreement": "The methods agree on the sign. In r²SCAN, PBEsol and RPBE it lowers the work of this parting, which isn't the easiest. They span 0.07 eV, or 1% of the largest."}}, "structure": {"about": "The lowest form at the boundary, relaxed in r²SCAN, in Å, from the guest outwards. The boundary is normal to z.", "cell": [[8.963, 0.0, 0.0], [4.482, 8.233, 0.0], [0.0, 0.0, 26.052]], "atoms": "F 0.00 0.00 0.00; W 0.04 0.65 2.02; W -2.17 -0.39 0.63; W 0.04 -2.24 -0.76; W 2.26 -0.38 0.64; W 0.04 -2.19 2.07; W -2.20 1.41 -1.94; W 0.04 -0.40 -3.23; W -2.21 -1.33 -1.99; W 2.27 1.40 -1.94; W 2.28 -1.33 -1.98; W 0.04 3.24 -0.70; W -2.23 2.39 0.66; W 2.31 2.39 0.66; W -2.19 -3.11 0.66; W 0.04 3.32 2.02; W 2.26 -3.11 0.67; W 0.04 2.32 -3.22; W -2.20 -1.26 3.28; W 2.28 -1.26 3.28; W -2.19 1.48 3.30; W 2.27 1.48 3.30; W 0.04 -3.15 -3.26; W 0.04 -0.34 4.58; W 4.52 0.49 -0.69; W 4.52 0.58 2.03; W -4.44 -2.26 -0.68; W -2.21 -4.08 -1.96; W -2.20 0.52 -4.54; W 2.28 0.52 -4.53; W 0.04 2.41 4.59; W -4.44 -2.15 2.03; W -4.45 -0.40 -3.25; W -2.21 -2.23 -4.55; W 0.04 -3.09 4.60; W 2.28 -2.23 -4.55; W 4.52 3.29 -0.69; W -2.21 -4.01 3.30; W 2.29 -4.01 3.30; W 4.52 3.31 2.04; W 0.04 -1.31 -5.82; W 0.04 1.43 -5.83; W -2.20 3.26 -4.54; W 4.52 2.34 -3.24; W 2.27 3.26 -4.54; W -2.20 0.57 5.88; W 2.28 0.57 5.88; W -4.45 -3.15 -3.26; W -4.44 -0.33 4.59; W -2.20 -2.17 5.88; W 2.28 -2.17 5.88; W 4.52 2.40 4.60; W -4.44 -3.08 4.59; W -2.20 3.31 5.88; W 0.03 -4.06 -5.83; W 2.28 3.31 5.88; W 0.04 -1.27 7.18; W 0.04 1.47 7.18; W -4.45 -1.31 -5.84; W -2.21 -0.39 -7.13; W 2.28 -0.39 -7.13; W 4.52 1.43 -5.83; W -2.21 2.35 -7.13; W 2.28 2.35 -7.13; W -6.68 -4.08 -1.96; W -2.20 -3.14 -7.13; W 2.27 -3.14 -7.13; W 0.04 -4.01 7.18; W -4.45 -4.06 -5.83; W 0.03 0.52 -8.42; W -4.44 -1.27 7.18; W 4.52 1.47 7.18; W 0.03 -2.22 -8.42; W -2.21 -0.36 8.48; W 2.28 -0.36 8.48; W 0.04 3.27 -8.42; W -2.21 2.38 8.48; W 2.28 2.38 8.48; W -2.21 -3.11 8.48; W 2.28 -3.11 8.48; W -4.45 -4.01 7.18; W 4.52 0.52 -8.42; W -4.45 -2.22 -8.42; W 0.03 0.54 9.77; W 0.04 -2.20 9.76; W -2.21 -1.29 -9.72; W 2.28 -1.29 -9.72; W -2.21 1.45 -9.72; W 2.28 1.45 -9.72; W 4.52 3.26 -8.42; W 0.04 3.29 9.76; W -2.21 -4.03 -9.72; W 2.27 -4.03 -9.72; W 4.52 0.54 9.77; W -4.45 -2.20 9.77; W 0.03 -0.38 -10.98; W 0.04 2.37 -10.98; W 4.52 3.29 9.77; W -2.21 -1.28 11.06; W 2.28 -1.28 11.06; W -2.21 1.47 11.06; W 2.28 1.47 11.06; W 0.03 -3.12 -10.98; W -4.45 -0.38 -10.98; W -2.21 -4.02 11.06; W 2.27 -4.02 11.06; W 4.52 2.37 -10.98; W -4.45 -3.12 -10.98; W 0.03 -0.38 12.33; W 0.04 2.37 12.33; W -2.21 0.56 -12.35; W 2.28 0.56 -12.35; W 0.03 -3.12 12.33; W -2.21 -2.19 -12.35; W 2.28 -2.19 -12.35; W -2.21 3.30 -12.35; W 2.28 3.30 -12.35; W -4.45 -0.38 12.33; W 4.52 2.37 12.33; W -4.45 -3.12 12.33"}, "run_times": ["relaxations with the learned potential PET-MAD, which propose the guest's sites, 4 runs (120 to 128 atoms): 52 to 274 s each on 16 vCPUs (AMD EPYC, Intel Xeon).", "r²SCAN relaxation, 12 runs (120 to 129 atoms): 159 to 693 s each on 8 vCPUs (AMD EPYC, Intel Xeon).", "r²SCAN single point, with a search for lower electronic states, in the DFT code (128 atoms): 39 s on one H200.", "r²SCAN single point, with a search for lower electronic states, in the DFT code, 9 runs (120 to 129 atoms): 396 to 1,510 s each on 16 vCPUs (AMD EPYC, Intel Xeon).", "PBEsol stresses of the perfect crystal, for its lattice, in the DFT code (1 atoms): 4 s on 16 vCPUs (AMD EPYC).", "PBEsol single point, with a search for lower electronic states, in the DFT code, 2 runs (128 atoms): 17 to 18 s each on one H200.", "RPBE stresses of the perfect crystal, for its lattice, in the DFT code (1 atoms): 5 s on 16 vCPUs (AMD EPYC).", "RPBE single point, with a search for lower electronic states, in the DFT code, 2 runs (128 atoms): 18 s each on one H200.", "PBEsol single point, with a search for lower electronic states, in the DFT code, 5 runs (120 to 121 atoms): 25 to 40 s each on one H100.", "RPBE single point, with a search for lower electronic states, in the DFT code, 5 runs (120 to 121 atoms): 26 to 46 s each on one H100.", "r²SCAN relaxation, 6 runs (120 to 121 atoms): 20 to 29 s each on one H100.", "r²SCAN single point, with a search for lower electronic states, in the DFT code, 3 runs (120 to 121 atoms): 86 to 217 s each on one H100."]}